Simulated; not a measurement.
{"formula": "La3O2F5", "space_group": "Pnma", "property": "dielectric response", "method": {"name": "r²SCAN perturbation theory, at 0 K", "program": "dft", "known_error": "In our tests against measurements, in r²SCAN, electronic permittivities of main-group and closed-shell compounds were typically 4% too high (65 crystals)."}, "notes": ["The indices and the reflectance, at normal incidence, hold well below the gap and above the vibrations, and the polarisability is by Clausius and Mossotti's relation. A single permittivity is a mean over directions, and the single index and the reflectance follow from the mean electronic permittivity. The principal indices are listed lowest first, and the birefringence is their spread.", "Tensors have x along a and y in the plane of a and b, and a Born tensor is that of the atom at its site's listed position, with a row for each direction of the field. An element's sites are numbered in the structure's order.", "The listed frequencies are harmonic, at Γ and transverse, with each degenerate set given once, and a negative one is imaginary. Stability away from Γ wasn't calculated.", "The remaining notes are on the crystal's structure and ground state.", "The gap of a halide in r²SCAN is typically 25 to 35% too narrow, by our tests."], "caution": "Some of these results are doubtful; see the notes after them.", "values": {"static_permittivity": null, "electronic_permittivity": 3.09, "ionic_permittivity": null, "refractive_index": 1.76, "principal_refractive_indices": [1.743, 1.743, 1.791], "birefringence": 0.049, "reflectance_below_the_gap": 0.076, "electronic_polarisability_Å3_per_formula_unit": 15.1, "static_permittivity_tensor": null, "electronic_permittivity_tensor": [[3.21, 0, 0], [0, 3.04, 0], [0, 0, 3.04]], "born_charges_e": [{"site": "La1", "mean": 3.86, "tensor": [[4.03, 0, 0.15], [0, 3.75, 0], [0.37, 0, 3.8]]}, {"site": "La2", "mean": 4.05, "tensor": [[4.17, 0.06, -0.02], [0.12, 3.9, -0.41], [-0.25, -0.3, 4.08]]}, {"site": "O", "mean": -2.44, "tensor": [[-2.94, 0.22, -0.3], [0.22, -2.32, -0.08], [-0.26, -0.06, -2.06]]}, {"site": "F1", "mean": -1.38, "tensor": [[-1.35, 0, 0.35], [0, -1.06, 0], [0.33, 0, -1.73]]}, {"site": "F2", "mean": -1.41, "tensor": [[-1.24, 0.06, -0.26], [0.1, -1.78, -0.35], [-0.14, -0.29, -1.22]]}, {"site": "F3", "mean": -1.43, "tensor": [[-1.33, -0.18, 0.47], [-0.14, -1.13, -0.29], [0.5, -0.36, -1.84]]}], "infrared_active_frequencies_cm-1": [-10, 62, 72, 88, 89, 97, 112, 114, 125, 131, 142, 152, 159, 173, 184, 197, 200, 204, 208, 210, 220, 222, 240, 241, 268, 270, 271, 276, 284, 288, 292, 300, 313, 321, 331, 360, 362, 378, 407, 463, 472, 517, 524], "permittivity_that_each_adds": null, "other_optical_frequencies_cm-1": [35, 36, 40, 48, 60, 63, 89, 91, 94, 97, 108, 109, 112, 130, 131, 131, 134, 139, 140, 142, 143, 145, 160, 162, 164, 174, 177, 180, 186, 187, 188, 192, 201, 202, 219, 221, 225, 235, 239, 245, 246, 247, 247, 260, 262, 262, 269, 269, 277, 280, 280, 295, 300, 305, 311, 311, 314, 315, 322, 327, 330, 336, 338, 363, 364, 379, 393, 394, 473, 497, 501, 519, 524, 526], "highest_polar_longitudinal_frequency_cm-1": 549}, "structure": {"cell": {"a": 5.9, "b": 17.924, "c": 5.836}, "sites": [["La", "4c", 0.2454, 0.25, 0.0372], ["La", "8d", 0.2081, 0.5951, 0.9685], ["O", "8d", 0.0128, 0.1664, 0.2843], ["F", "4c", 0.3431, 0.25, 0.6196], ["F", "8d", 0.0619, 0.0086, 0.2384], ["F", "8d", 0.1495, 0.1279, 0.8373]], "relaxed_in": "r²SCAN", "starting_structure": "a guess, made by putting other elements into another crystal's structure, and relaxing or resizing it with learned potentials"}, "ground_state": {"method": "r²SCAN", "program": "dft", "energy_above_hull_meV_per_atom": 18, "magnetic_order": "none"}, "notes_on_the_results": {"notes": ["The static permittivity is too unsure to count as a result. A polar vibration, at 10i cm⁻¹, is too near zero to tell whether the crystal would distort, since for such a vibration a real frequency under 28 cm⁻¹ can't be told from an imaginary one. From the electrons and the real vibrations alone, the static permittivity would be 14.4 along a, 10.6 along b and 12.2 along c, with a mean of 12.4. That leaves out a polar vibration that came out imaginary or at zero, so a real crystal's value may be far higher for a field along that vibration's dipole.", "The lowest optical vibration's kinetic energy is 85% F and 15% La, and the highest one's 78% O and 13% La.", "By site, the lowest vibration's kinetic energy is 47% F3, 24% F1, 14% La2 and 13% F2.", "The structure's symmetry forbids piezoelectricity."]}, "run_times": {"this_property": ["r²SCAN DFPT Γ-point phonons, permittivity and Born charges with their ground state (40 atoms, 18 k-points, further k-points of its own for the field's response): 3.7 min on 16 vCPUs (Intel Xeon)."]}}